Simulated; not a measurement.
{"subject": "Diffusion of Si in place of Ta, with one Ta vacancy, along the (10-12) twin boundary of TaN (WC type)", "series": ["Vacancies, alone or with a guest, diffusing along the (10-12) twin boundary of TaN (WC type), in which the moving element changes", "Diffusion of Si in place of Ta, with one Ta vacancy, along grain boundaries of TaN (WC type), in which the boundary changes"], "method": "Plane-wave PAW r²SCAN in our DFT code, at a cutoff of 510 eV, with no spin–orbit coupling, zero-point energy, tunnelling or entropy. The periodic cell has 176 sites and one defect, 8.3 Å from its images. Its size is fixed, as are the atoms at its second boundary, 14.3 Å away. The perfect crystal's cell has 128 sites, and meshes that are about as dense. The perfect crystal's lowest form was also relaxed in r²SCAN in a cell of 432 sites. That changes its lowest energy by -0.19 eV in r²SCAN, and the segregation energies count from there. PBEsol and RPBE take r²SCAN's change. The perfect crystal's barriers are still the smaller cell's. A learned potential proposed the defect's forms and the hops between them, some of several atoms at once, within about 4.5 Å of the boundary. An optimiser of ours then relaxed on r²SCAN's forces the forms that might be lowest, and the forms and saddles of the lowest routes, aiming at 0.03 eV/Å, on 5 k-points and with a Gaussian smearing of 0.25 eV. Those runs had no spin. It passed by those of the host's hops that the potential, corrected by the case's DFT results, put about 0.3 eV or more under their route's top. Hops in which atoms pass from site to site in a ring round the cell were left out. Each relaxed hop was traced from end to end, in steps that move no atom by more than about 1 Å, so a short one may have no points but its ends and its top. No frequencies were calculated. Each energy is a single point on 29 k-points, with a search for lower electronic states, extrapolated from a smearing of 0.15 eV. There the program solves a few k-points and interpolates to the rest, and the search's trials take a coarser mesh. The other methods are such single points on r²SCAN's deciding structures, on 29 k-points, scaled to their own volume of TaN: PBEsol (480 eV, lengths × 0.9954) and RPBE (480 eV, lengths × 1.0098). Lengths, charges and moments are r²SCAN's. A route is a chain of hops that carries Si on without end, at least partly along the named direction, and its migration barrier is its highest point over that defect's lowest form. A guest and its vacancy or extra atom travel together, within about half the cell's width, so routes on which they part are left out. Of the host's atoms only Ta was sent from site to site, so forms and routes with antisites weren't sought, though any that turned up count. They could raise or lower the barrier. Each migration barrier counts from the lowest state in its own cell, so where the boundary binds the mover it can have a higher one than the crystal and still carry more.", "known_errors": "In random cases without a gap, a second search, twice as hard and on another potential, changed the easiest direction's value by 0.03 eV on average (2% of the mean value), and by over 0.1 eV in 4 of 32, and the other direction's by 0.02 eV on average (1% of the mean value), and by over 0.1 eV in 3 of 32. In tests, mostly of metals' grain boundaries, a new search in a cell of about twice the area changed the easiest direction's value by 0.15 eV on average (8% of the mean value), and by over 0.1 eV in 7 of 12, and the other direction's by 0.13 eV on average (6% of the mean value), and by over 0.1 eV in 3 of 11. One ordered boundary or interface at 0 K isn't a real one, which is more disordered and has many routes. ", "lab_check": "Too few measurements could be compared to pass or fail our migration barriers in conducting compounds. The mean error of r²SCAN was 1.56 eV for 3 loosely measured activation energies of guests in films of TiN (205% of their size, with all of ours too high). Such measurements disagree widely, and a film may have open gaps between its grains.", "clean_boundary": {"method": "r²SCAN", "crystal": "WC type", "disorientation_deg": 82.25, "energy_J_m2": 1.331, "excess_volume_A": 0.49, "work_of_separation_J_m2": 5.27, "roomiest_hole_radius_A": 2.19, "roomiest_hole_radius_in_the_bulk_A": 1.84, "repeat_in_coincidence_cells": 1, "found_by": "A search of 13,492 trials on interatomic potentials, ranked by the learned PET-MAD, varied the grains' slide, the boundary's number of atoms and its repeat, at the crystal's composition. r²SCAN relaxed the lowest candidates, and this is the lowest of those that ended soundly, or the simplest that ties with it."}, "doubts": ["Some of these results are doubtful; see the notes after them."], "in_the_perfect_crystal": [{"defect": "Si in place of Ta, with one Ta vacancy", "searched": {"PET-MAD": {"starts": 41, "forms": 28, "paths": 264}, "r²SCAN": {"forms": 3, "paths": 2, "further_tops_looked_at": 1}}, "forms": [{"form": "A", "Si": {"neighbours_A": {"N": [1.77, 1.77, 1.77]}, "next_atom_beyond_those_A": 3.07, "Voronoi_volume_A3": 11.8, "from_the_nearest_Ta_site_A": 1.02, "Bader_charge_e": 2.43, "moment_muB": -0.01}, "emptiest_Ta_site_before_it_was_emptied": {"neighbours_A": {"N": [2.23, 2.23, 2.23, 2.23, 2.23, 2.23]}, "next_atom_beyond_those_A": 2.88, "Voronoi_volume_A3": 10.8}, "nearest_atom_to_that_site_now_A": 1.87, "Si_to_that_A": 1.87, "over_the_lowest_form_eV": {"r²SCAN": 0.0}}, {"form": "B", "Si": {"neighbours_A": {"N": [1.73, 1.73]}, "next_atom_beyond_those_A": 2.47, "Voronoi_volume_A3": 12.4, "from_the_nearest_Ta_site_A": 1.47, "Bader_charge_e": 1.84, "moment_muB": -0.0}, "emptiest_Ta_site_before_it_was_emptied": {"neighbours_A": {"N": [2.23, 2.23, 2.23, 2.23, 2.23, 2.23]}, "next_atom_beyond_those_A": 2.88, "Voronoi_volume_A3": 10.8}, "nearest_atom_to_that_site_now_A": 1.47, "Si_to_that_A": 1.47, "over_the_lowest_form_eV": {"r²SCAN": 0.49}}], "main_hops": [{"hop": 1, "between_forms": ["B", "B"], "atoms_that_move_A": [["Ta", 3.04], ["Si", 1.56]], "Si_at_the_top": {"neighbours_A": {"N": [1.96, 1.97]}, "next_atom_beyond_those_A": 2.33, "Voronoi_volume_A3": 11.2, "Bader_charge_e": 1.13, "moment_muB": 0.0}, "top_over_its_two_ends_eV": {"r²SCAN": [3.29, 3.29]}, "top_over_the_lowest_form_eV": {"r²SCAN": 3.78}}], "lowest_route_in_any_direction": {"hops_in_a_repeat": 3, "repeat_A": 2.94, "highest_hop": 1, "migration_barrier_eV": {"r²SCAN": 3.78, "PBEsol": 3.64, "RPBE": 3.33}}}], "at_the_boundary": [{"defect": "Si in place of Ta, with one Ta vacancy", "searched": {"PET-MAD": {"starts": 122, "forms": 169, "paths": 992}, "r²SCAN": {"forms": 32, "paths": 20, "further_tops_looked_at": 29}}, "forms": [{"form": "A", "Si": {"height_A": 0.46, "neighbours_A": {"N": [1.89, 1.89]}, "next_atom_beyond_those_A": 2.73, "Voronoi_volume_A3": 13.9, "from_the_nearest_Ta_site_A": 0.79, "Bader_charge_e": 0.8}, "emptiest_Ta_site_before_it_was_emptied": {"height_A": 1.01, "neighbours_A": {"N": [2.14, 2.14, 2.26, 2.27, 2.27]}, "next_atom_beyond_those_A": 2.94, "Voronoi_volume_A3": 13.3}, "nearest_atom_to_that_site_now_A": 2.19, "Si_to_that_A": 5.31, "over_the_lowest_form_eV": {"r²SCAN": 0.0}}, {"form": "B", "Si": {"height_A": 0.29, "neighbours_A": {"N": [1.65, 1.67, 1.67]}, "next_atom_beyond_those_A": 3.11, "Voronoi_volume_A3": 11.5, "from_the_nearest_Ta_site_A": 1.42, "Bader_charge_e": 3.07}, "emptiest_Ta_site_before_it_was_emptied": {"height_A": 1.01, "neighbours_A": {"N": [2.14, 2.14, 2.26, 2.27, 2.27]}, "next_atom_beyond_those_A": 2.94, "Voronoi_volume_A3": 13.3}, "nearest_atom_to_that_site_now_A": 1.58, "Si_to_that_A": 1.58, "over_the_lowest_form_eV": {"r²SCAN": 0.32}}, {"form": "C", "Si": {"height_A": 0.46, "neighbours_A": {"N": [1.82, 1.96]}, "next_atom_beyond_those_A": 2.65, "Voronoi_volume_A3": 14.1, "from_the_nearest_Ta_site_A": 0.65, "Bader_charge_e": 0.86}, "emptiest_Ta_site_before_it_was_emptied": {"height_A": 1.01, "neighbours_A": {"N": [2.14, 2.14, 2.26, 2.27, 2.27]}, "next_atom_beyond_those_A": 2.94, "Voronoi_volume_A3": 13.3}, "nearest_atom_to_that_site_now_A": 2.2, "Si_to_that_A": 2.88, "over_the_lowest_form_eV": {"r²SCAN": 1.23}}, {"form": "D", "Si": {"height_A": 1.08, "neighbours_A": {"N": [1.78, 1.86, 2.0, 2.26, 2.37]}, "next_atom_beyond_those_A": 2.78, "Voronoi_volume_A3": 11.6, "from_the_nearest_Ta_site_A": 0.27, "Bader_charge_e": 2.02, "moment_muB": -0.0}, "emptiest_Ta_site_before_it_was_emptied": {"height_A": 0.21, "neighbours_A": {"N": [2.04, 2.12, 2.12, 2.29, 2.29]}, "next_atom_beyond_those_A": 2.94, "Voronoi_volume_A3": 12.5}, "nearest_atom_to_that_site_now_A": 1.97, "Si_to_that_A": 4.12, "over_the_lowest_form_eV": {"r²SCAN": 1.72}}, {"form": "E", "Si": {"height_A": 0.87, "neighbours_A": {"N": [1.79, 1.81, 1.85]}, "next_atom_beyond_those_A": 2.56, "Voronoi_volume_A3": 12.4, "from_the_nearest_Ta_site_A": 0.45, "Bader_charge_e": 2.04}, "emptiest_Ta_site_before_it_was_emptied": {"height_A": 2.33, "neighbours_A": {"N": [2.14, 2.14, 2.21, 2.25, 2.25]}, "next_atom_beyond_those_A": 2.89, "Voronoi_volume_A3": 12.2}, "nearest_atom_to_that_site_now_A": 2.16, "Si_to_that_A": 3.78, "over_the_lowest_form_eV": {"r²SCAN": 2.25}}, {"form": "F", "Si": {"height_A": 1.3, "neighbours_A": {"N": [1.77, 1.82, 1.98, 2.21]}, "next_atom_beyond_those_A": 2.58, "Voronoi_volume_A3": 10.1, "from_the_nearest_Ta_site_A": 0.4, "Bader_charge_e": 2.01, "moment_muB": 0.01}, "emptiest_Ta_site_before_it_was_emptied": {"height_A": 0.21, "neighbours_A": {"N": [2.04, 2.12, 2.12, 2.29, 2.29]}, "next_atom_beyond_those_A": 2.94, "Voronoi_volume_A3": 12.5}, "nearest_atom_to_that_site_now_A": 1.59, "Si_to_that_A": 4.36, "host_atoms_well_off_their_sites": 2, "over_the_lowest_form_eV": {"r²SCAN": 2.72}}, {"form": "G", "Si": {"height_A": 1.44, "neighbours_A": {"N": [1.65, 1.69, 1.74, 1.89]}, "next_atom_beyond_those_A": 2.5, "Voronoi_volume_A3": 8.2, "from_the_nearest_Ta_site_A": 1.98, "Bader_charge_e": 3.04}, "emptiest_Ta_site_before_it_was_emptied": {"height_A": 2.33, "neighbours_A": {"N": [2.14, 2.14, 2.21, 2.25, 2.25]}, "next_atom_beyond_those_A": 2.89, "Voronoi_volume_A3": 12.2}, "nearest_atom_to_that_site_now_A": 2.12, "Si_to_that_A": 2.37, "over_the_lowest_form_eV": {"r²SCAN": 3.26}}], "main_hops": [{"hop": 1, "between_forms": ["F", "B"], "atoms_that_move_A": [["Si", 1.93], ["Ta", 1.6], ["N", 1.38]], "Si_at_the_top": {"height_A": 1.23, "neighbours_A": {"N": [1.75, 1.8, 1.92, 2.1, 2.22]}, "next_atom_beyond_those_A": 2.63, "Voronoi_volume_A3": 9.5, "Bader_charge_e": 2.6, "moment_muB": 0.0}, "top_over_its_two_ends_eV": {"r²SCAN": [0.7, 3.1]}, "top_over_the_lowest_form_eV": {"r²SCAN": 3.42}}, {"hop": 2, "between_forms": ["D", "C"], "atoms_that_move_A": [["Ta", 2.51], ["Si", 0.86]], "Si_at_the_top": {"height_A": 0.44, "neighbours_A": {"N": [1.79, 2.0]}, "next_atom_beyond_those_A": 2.67, "Voronoi_volume_A3": 13.7, "Bader_charge_e": 0.59}, "top_over_its_two_ends_eV": {"r²SCAN": [1.77, 2.26]}, "top_over_the_lowest_form_eV": {"r²SCAN": 3.49}}, {"hop": 3, "between_forms": ["one that isn't listed", "one that isn't listed"], "atoms_that_move_A": [["Si", 2.03], ["Ta", 1.79]], "Si_at_the_top": {"height_A": 0.44, "neighbours_A": {"N": [1.79, 1.84, 1.87, 1.87]}, "next_atom_beyond_those_A": 2.33, "Voronoi_volume_A3": 8.4, "Bader_charge_e": 2.95}, "top_over_the_lowest_form_eV": {"r²SCAN": 4.08}}, {"hop": 4, "between_forms": ["one that isn't listed", "one that isn't listed"], "atoms_that_move_A": [["Ta", 2.02], ["Si", 1.17]], "Si_at_the_top": {"height_A": 0.31, "neighbours_A": {"N": [1.93, 2.08]}, "next_atom_beyond_those_A": 2.4, "Voronoi_volume_A3": 13.7, "Bader_charge_e": 0.24}, "top_over_the_lowest_form_eV": {"r²SCAN": 4.11}}, {"hop": 5, "between_forms": ["E", "G"], "atoms_that_move_A": [["Si", 1.77]], "Si_at_the_top": {"height_A": 1.34, "neighbours_A": {"N": [1.64, 1.65, 1.75]}, "next_atom_beyond_those_A": 2.35, "Voronoi_volume_A3": 10.2, "Bader_charge_e": 3.02}, "top_over_its_two_ends_eV": {"r²SCAN": [1.88, 0.87]}, "top_over_the_lowest_form_eV": {"r²SCAN": 4.13}}], "lowest_route_along_[1-210]": {"hops_in_a_repeat": 10, "repeat_A": {"[1-210]": 2.94, "[10-1-1]": 0.0}, "highest_hop": 2, "migration_barrier_eV": {"r²SCAN": 3.49, "PBEsol": 3.26, "RPBE": 3.2}}, "lowest_route_along_[10-1-1]": {"hops_in_a_repeat": 19, "repeat_A": {"[1-210]": 0.0, "[10-1-1]": 5.85}, "highest_hop": 5, "migration_barrier_eV": {"r²SCAN": 4.13, "PBEsol": 3.99, "RPBE": 3.94}}}], "result": {"in the perfect crystal": {"migration_barrier_eV": {"r²SCAN": 3.78, "PBEsol": 3.64, "RPBE": 3.33}}, "along [1-210]": {"migration_barrier_eV": {"r²SCAN": 3.49, "PBEsol": 3.26, "RPBE": 3.2}}, "along [10-1-1]": {"migration_barrier_eV": {"r²SCAN": 4.13, "PBEsol": 3.99, "RPBE": 3.94}}, "segregation_energy_eV_negative_if_bound": {"r²SCAN": -1.51, "PBEsol": -0.84, "RPBE": -1.3}, "easiest_top_over_the_lowest_state_in_the_perfect_crystal_eV": {"r²SCAN": 1.97, "PBEsol": 2.42, "RPBE": 1.9}, "easiest_direction_less_the_perfect_crystal_eV": {"r²SCAN": -0.29, "PBEsol": -0.37, "RPBE": -0.13}, "agreement": "The methods agree on the sign. In r²SCAN, PBEsol and RPBE the migration barrier is lower along the boundary. They span 0.24 eV, or 65% of the largest.", "with_the_segregation_energy_counted": {"about": "That difference plus the segregation energy is the change in the activation energy of the flux that this defect carries, while it's dilute and in equilibrium with the perfect crystal. A strongly bound one soon fills its sites, and then gains less. Another defect may carry more.", "easiest_direction_less_the_perfect_crystal_eV": {"r²SCAN": -1.81, "PBEsol": -1.22, "RPBE": -1.43}, "agreement": "The methods agree on the sign. In r²SCAN, PBEsol and RPBE that flux has a lower activation energy along the boundary. They span 0.59 eV, or 33% of the largest."}, "second_code": "On the same structures and the relaxations' k-points, r²SCAN gives the easiest route a migration barrier of 3.49 eV in our DFT code and 3.51 eV in VASP, 1% apart.", "log10_rates": {"about": "The common logarithm of (kT/h) exp(−E/kT), per second, with that migration barrier as E. The prefactor is assumed, and entropies and correlation are left out, so it may be off by a few powers of ten. It's for a defect that is already there.", "at_100_C": {"easiest direction": {"r²SCAN": -34.2, "PBEsol": -31.1, "RPBE": -30.3, "spread": 3.9}, "perfect crystal": {"r²SCAN": -38.2, "PBEsol": -36.3, "RPBE": -32.1, "spread": 6.1}}, "at_400_C": {"easiest direction": {"r²SCAN": -13.0, "PBEsol": -11.3, "RPBE": -10.8, "spread": 2.2}, "perfect crystal": {"r²SCAN": -15.2, "PBEsol": -14.1, "RPBE": -11.8, "spread": 3.4}}}}, "structures": {"of": "Si in place of Ta, with one Ta vacancy, at the boundary, relaxed in r²SCAN", "cell_A": [[5.873, 5.8473, 0.0], [-5.873, 5.8473, 0.0], [0.0, 0.0, 28.5803]], "boundary_at_z_A": 14.29, "symbols": "N N N N N N N N N N N N Ta Ta Ta Ta Ta Ta Ta Ta Ta Ta Ta Ta N N N N N N N N N N N N N N N N N N N N N N N N N N N N N N N N N N N N N N N N N N N N N N N N N N N N N N N N N N N N N N N N N N N N N N N N N N N N Ta Ta Ta Ta Ta Ta Ta Ta Ta Ta Ta Ta Ta Ta Ta Ta Ta Ta Ta Ta Ta Ta Ta Ta Ta Ta Ta Ta Ta Ta Ta Ta Ta Ta Ta Ta Ta Ta Ta Ta Ta Ta Ta Ta Ta Ta Ta Ta Ta Ta Ta Ta Ta Ta Ta Ta Ta Ta Ta Ta Ta Ta Ta Ta Ta Ta Ta Ta Ta Ta Ta Ta Ta Ta Si", "lowest_form_A": [[-2.94, 6.3, 0.2], [-2.94, 9.8, 1.61], [-1.47, 10.99, 26.83], [0.0, 0.46, 0.2], [-0.0, 3.95, 1.61], [1.47, 5.14, 26.83], [-0.0, 6.3, 0.2], [-0.0, 9.8, 1.61], [1.47, 10.99, 26.83], [2.94, 6.3, 0.2], [2.94, 9.8, 1.61], [4.4, 10.99, 26.83], [-1.47, 10.4, 0.21], [-2.94, 7.7, 1.79], [-1.47, 7.28, 27.57], [1.47, 4.55, 0.21], [0.0, 1.85, 1.79], [1.47, 1.44, 27.57], [1.47, 10.4, 0.21], [-0.0, 7.7, 1.79], [1.47, 7.28, 27.57], [4.4, 10.4, 0.21], [2.94, 7.7, 1.79], [4.4, 7.28, 27.57], [-1.47, 6.35, 2.83], [-2.94, 8.56, 4.01], [-1.47, 10.79, 5.24], [-2.93, 7.16, 6.5], [-1.47, 9.39, 7.75], [-2.93, 11.61, 9.01], [-1.47, 8.0, 10.26], [-3.0, 10.23, 11.43], [-1.47, 6.7, 12.57], [-2.78, 10.94, 14.37], [-2.92, 7.68, 15.91], [-1.47, 11.2, 17.08], [-2.94, 8.96, 18.3], [-1.47, 6.74, 19.54], [-2.94, 10.38, 20.79], [-1.47, 8.17, 22.04], [-2.94, 5.96, 23.29], [-1.47, 9.59, 24.55], [-2.94, 7.38, 25.83], [1.47, 0.5, 2.83], [0.0, 2.71, 4.01], [1.47, 4.94, 5.24], [-0.0, 1.32, 6.5], [1.47, 3.55, 7.75], [-0.01, 5.76, 9.02], [1.48, 2.15, 10.24], [0.08, 4.33, 11.48], [1.48, 0.81, 12.57], [0.07, 5.34, 14.52], [-0.01, 1.82, 15.85], [1.47, 5.3, 17.12], [-0.0, 3.11, 18.28], [1.47, 0.89, 19.53], [-0.0, 4.53, 20.78], [1.47, 2.32, 22.04], [0.0, 0.11, 23.29], [1.47, 3.74, 24.55], [0.0, 1.53, 25.83], [1.47, 6.35, 2.82], [0.0, 8.56, 4.01], [1.47, 10.79, 5.24], [-0.0, 7.16, 6.5], [1.47, 9.39, 7.75], [-0.01, 11.61, 9.01], [1.46, 8.0, 10.24], [0.06, 10.23, 11.43], [1.45, 6.66, 12.57], [-0.16, 10.94, 14.37], [-0.02, 7.68, 15.91], [1.46, 11.15, 17.12], [0.0, 8.96, 18.3], [1.47, 6.74, 19.53], [0.0, 10.38, 20.79], [1.47, 8.17, 22.04], [0.0, 5.96, 23.29], [1.47, 9.59, 24.55], [0.0, 7.38, 25.83], [4.4, 6.35, 2.82], [2.94, 8.56, 4.01], [4.4, 10.79, 5.24], [2.94, 7.17, 6.5], [4.4, 9.39, 7.74], [2.94, 11.61, 9.02], [4.4, 8.01, 10.23], [2.86, 10.18, 11.48], [4.4, 6.89, 12.57], [2.86, 11.19, 14.52], [2.95, 7.67, 15.85], [4.4, 11.2, 17.08], [2.94, 8.96, 18.28], [4.4, 6.75, 19.53], [2.94, 10.38, 20.78], [4.4, 8.17, 22.04], [2.94, 5.96, 23.29], [4.4, 9.59, 24.55], [2.94, 7.38, 25.83], [-1.47, 10.0, 3.15], [-2.94, 6.4, 4.39], [-1.47, 8.61, 5.67], [-2.94, 10.84, 6.91], [-1.47, 7.2, 8.19], [-2.94, 9.44, 9.43], [-1.47, 11.63, 10.72], [-2.91, 8.1, 11.97], [-1.47, 6.72, 14.54], [-2.94, 9.77, 16.13], [-1.47, 7.53, 17.45], [-2.93, 11.14, 18.68], [-1.47, 8.93, 19.95], [-2.94, 6.71, 21.2], [-1.47, 10.35, 22.45], [-2.94, 8.15, 23.72], [-1.47, 5.94, 24.95], [-2.94, 9.55, 26.25], [1.47, 4.15, 3.15], [0.0, 0.55, 4.39], [1.47, 2.77, 5.66], [-0.0, 4.99, 6.92], [1.47, 1.36, 8.17], [0.0, 3.58, 9.42], [1.46, 5.79, 10.68], [0.07, 2.22, 11.91], [1.4, 4.45, 13.28], [1.49, 1.6, 14.44], [0.06, 3.98, 16.07], [1.46, 1.65, 17.42], [-0.0, 5.29, 18.67], [1.47, 3.08, 19.94], [-0.0, 0.87, 21.2], [1.47, 4.5, 22.45], [0.0, 2.3, 23.72], [1.47, 0.09, 24.95], [0.0, 3.7, 26.25], [1.47, 10.0, 3.15], [0.0, 6.4, 4.39], [1.47, 8.61, 5.66], [-0.0, 10.84, 6.91], [1.46, 7.21, 8.17], [0.0, 9.44, 9.43], [1.47, 11.64, 10.68], [-0.02, 8.1, 11.97], [1.54, 10.29, 13.28], [1.44, 7.45, 14.44], [0.0, 9.77, 16.13], [1.47, 7.5, 17.42], [-0.0, 11.14, 18.68], [1.47, 8.92, 19.94], [0.0, 6.71, 21.2], [1.47, 10.35, 22.45], [0.0, 8.15, 23.72], [1.47, 5.94, 24.95], [0.0, 9.55, 26.25], [4.4, 10.0, 3.15], [2.94, 6.4, 4.39], [4.4, 8.61, 5.66], [2.94, 10.84, 6.92], [4.4, 7.21, 8.18], [2.93, 9.43, 9.42], [4.4, 11.61, 10.75], [2.86, 8.06, 11.91], [4.4, 6.73, 14.51], [2.87, 9.83, 16.07], [4.4, 7.55, 17.41], [2.94, 11.13, 18.67], [4.4, 8.93, 19.94], [2.94, 6.72, 21.2], [4.4, 10.35, 22.45], [2.94, 8.15, 23.72], [4.4, 5.94, 24.95], [2.94, 9.55, 26.25], [-1.47, 9.69, 13.83]], "top_of_the_easiest_route_A": [[-2.94, 6.3, 0.2], [-2.94, 9.8, 1.61], [-1.47, 10.99, 26.83], [0.0, 0.46, 0.2], [0.0, 3.95, 1.61], [1.47, 5.14, 26.83], [0.0, 6.3, 0.2], [0.0, 9.8, 1.61], [1.47, 10.99, 26.83], [2.94, 6.3, 0.2], [2.94, 9.8, 1.61], [4.4, 10.99, 26.83], [-1.47, 10.4, 0.21], [-2.94, 7.7, 1.79], [-1.47, 7.28, 27.57], [1.47, 4.55, 0.21], [0.0, 1.85, 1.79], [1.47, 1.44, 27.57], [1.47, 10.4, 0.21], [0.0, 7.7, 1.79], [1.47, 7.28, 27.57], [4.4, 10.4, 0.21], [2.94, 7.7, 1.79], [4.4, 7.28, 27.57], [-1.47, 6.36, 2.82], [-2.94, 8.57, 4.01], [-1.46, 10.81, 5.24], [-2.94, 7.19, 6.5], [-1.47, 9.43, 7.74], [-2.93, 11.65, 8.99], [-1.46, 8.05, 10.25], [-3.03, 10.3, 11.39], [-1.47, 6.73, 12.58], [-2.94, 11.11, 14.49], [-2.91, 7.66, 15.96], [-1.49, 11.11, 17.16], [-2.96, 8.92, 18.3], [-1.48, 6.7, 19.56], [-2.94, 10.34, 20.8], [-1.47, 8.14, 22.06], [-2.94, 5.94, 23.3], [-1.47, 9.57, 24.55], [-2.94, 7.37, 25.84], [1.47, 0.51, 2.82], [0.0, 2.73, 4.01], [1.47, 4.96, 5.24], [0.0, 1.34, 6.5], [1.47, 3.57, 7.74], [0.0, 5.81, 8.99], [1.48, 2.18, 10.25], [0.01, 4.45, 11.5], [1.5, 0.95, 12.56], [0.06, 5.32, 14.46], [-0.05, 1.78, 15.88], [1.46, 5.29, 17.12], [-0.0, 3.06, 18.27], [1.46, 0.86, 19.53], [-0.0, 4.5, 20.79], [1.46, 2.29, 22.05], [-0.0, 0.09, 23.3], [1.46, 3.73, 24.55], [-0.0, 1.52, 25.84], [1.47, 6.36, 2.82], [0.0, 8.58, 4.01], [1.47, 10.81, 5.24], [0.0, 7.19, 6.49], [1.48, 9.43, 7.74], [0.02, 11.64, 9.01], [1.48, 8.06, 10.24], [-0.01, 10.23, 11.36], [1.47, 6.78, 12.56], [-0.42, 10.95, 14.46], [-0.0, 7.65, 15.95], [1.45, 11.11, 17.1], [-0.01, 8.93, 18.33], [1.46, 6.71, 19.55], [-0.0, 10.35, 20.8], [1.46, 8.14, 22.06], [-0.0, 5.93, 23.3], [1.46, 9.57, 24.55], [-0.0, 7.37, 25.84], [4.41, 6.36, 2.82], [2.94, 8.58, 4.01], [4.41, 10.81, 5.24], [2.94, 7.19, 6.49], [4.41, 9.42, 7.75], [2.94, 11.65, 9.02], [4.42, 8.03, 10.24], [3.06, 10.25, 11.47], [4.41, 6.72, 12.53], [3.2, 11.16, 14.62], [2.92, 7.64, 15.91], [4.41, 11.11, 17.14], [2.93, 8.92, 18.31], [4.4, 6.71, 19.55], [2.93, 10.35, 20.8], [4.4, 8.14, 22.05], [2.93, 5.94, 23.3], [4.4, 9.57, 24.55], [2.94, 7.37, 25.84], [-1.47, 10.01, 3.15], [-2.93, 6.41, 4.39], [-1.47, 8.64, 5.66], [-2.93, 10.86, 6.9], [-1.47, 7.24, 8.17], [-2.95, 9.48, 9.41], [-1.46, 11.65, 10.71], [-2.94, 8.16, 11.96], [-1.51, 7.13, 14.59], [-2.95, 9.73, 16.16], [-1.47, 7.46, 17.49], [-2.95, 11.09, 18.7], [-1.48, 8.89, 19.97], [-2.94, 6.68, 21.2], [-1.47, 10.33, 22.46], [-2.94, 8.13, 23.72], [-1.47, 5.92, 24.95], [-2.94, 9.54, 26.25], [1.47, 4.16, 3.15], [0.0, 0.56, 4.39], [1.47, 2.79, 5.66], [0.0, 5.02, 6.91], [1.47, 1.38, 8.18], [0.01, 3.62, 9.42], [1.46, 5.89, 10.64], [0.01, 2.26, 11.93], [1.57, 4.51, 13.13], [-0.02, 3.88, 16.07], [1.45, 1.61, 17.36], [-0.0, 5.24, 18.68], [1.46, 3.03, 19.94], [-0.0, 0.84, 21.21], [1.46, 4.48, 22.46], [-0.0, 2.28, 23.72], [1.47, 0.08, 24.96], [-0.0, 3.7, 26.25], [1.47, 10.01, 3.15], [0.0, 6.41, 4.38], [1.47, 8.64, 5.66], [0.0, 10.86, 6.91], [1.48, 7.25, 8.15], [0.01, 9.46, 9.41], [1.47, 11.62, 10.73], [-0.04, 8.16, 12.0], [1.39, 11.48, 14.03], [1.45, 6.96, 14.57], [-0.04, 9.73, 16.16], [1.46, 7.48, 17.47], [-0.01, 11.1, 18.7], [1.46, 8.89, 19.97], [-0.01, 6.68, 21.21], [1.46, 10.33, 22.46], [-0.0, 8.13, 23.72], [1.47, 5.92, 24.95], [-0.0, 9.54, 26.25], [4.41, 10.01, 3.15], [2.94, 6.41, 4.38], [4.41, 8.63, 5.66], [2.94, 10.86, 6.91], [4.42, 7.23, 8.18], [2.96, 9.47, 9.43], [4.41, 11.71, 10.68], [3.0, 8.1, 11.95], [4.43, 10.24, 13.25], [4.39, 7.09, 14.5], [2.95, 9.74, 16.12], [4.39, 7.46, 17.45], [2.92, 11.09, 18.68], [4.4, 8.89, 19.95], [2.93, 6.68, 21.21], [4.4, 10.32, 22.46], [2.93, 8.13, 23.72], [4.4, 5.93, 24.96], [2.94, 9.54, 26.25], [-1.61, 9.75, 13.85]]}, "notes_on_the_results": {"doubts": ["For Si in place of Ta, with one Ta vacancy, in the perfect crystal: the final single point at its highest point in any direction is magnetic, which lowers it by 0.07 eV in r²SCAN, and it wasn't relaxed in that state."]}, "run_times": ["search for forms and paths on the learned potential PET-MAD (175 atoms): 8,676 s on 16 vCPUs (AMD EPYC).", "r²SCAN relaxations of forms, paths and saddles in our DFT code, 19 runs (175 atoms): 38 to 314 s each on one H100.", "force constants on the learned potential PET-MAD, from which DFT's optimiser starts, 16 runs (175 atoms): 40 to 330 s each on 8 vCPUs (AMD EPYC, Intel Xeon).", "search for forms and paths on the learned potential PET-MAD, 13 runs (127 to 175 atoms): 3 to 2,618 s each on 8 vCPUs (AMD EPYC, Intel Xeon).", "r²SCAN single point, with a search for lower electronic states, in our DFT code, 18 runs (127 to 432 atoms): 72 to 419 s each on one H100.", "PBEsol stresses of the perfect crystal, for its lattice, in our DFT code (2 atoms): 7 s on 16 vCPUs (AMD EPYC).", "PBEsol single point, with a search for lower electronic states, in our DFT code, 6 runs (127 to 175 atoms): 26 to 44 s each on one H100.", "RPBE stresses of the perfect crystal, for its lattice, in our DFT code (2 atoms): 10 s on 16 vCPUs (AMD EPYC).", "RPBE single point, with a search for lower electronic states, in our DFT code, 6 runs (127 to 175 atoms): 32 to 73 s each on one H100.", "r²SCAN single point, with a search for lower electronic states, in our DFT code, 2 runs (128 to 176 atoms): 491 to 1,677 s each on 16 vCPUs (AMD EPYC, Intel Xeon 6975P-C).", "PBEsol single point, with a search for lower electronic states, in our DFT code, 2 runs (128 to 176 atoms): 308 to 1,180 s each on 16 vCPUs (AMD EPYC, Intel Xeon 6975P-C).", "RPBE single point, with a search for lower electronic states, in our DFT code, 2 runs (128 to 176 atoms): 261 to 1,127 s each on 16 vCPUs (AMD EPYC, Intel Xeon 6975P-C).", "r²SCAN relaxations of forms, paths and saddles in our DFT code, 5 runs (127 atoms): 738 to 4,443 s each on 8 vCPUs (AMD EPYC 9755).", "r²SCAN relaxation in our DFT code (127 atoms): 532 s on 8 vCPUs (Intel Xeon).", "r²SCAN relaxation in our DFT code (431 atoms): 48 s on one H100."]}